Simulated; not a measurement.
{"formula": "Ti4Ga3", "space_group": "P6/mmm", "property": "plasma frequency and Fermi velocity", "method": {"name": "r²SCAN", "program": "The DFT code and BoltzTraP2 26.3.1", "known_error": "In our tests on 28 metals, its plasma frequencies missed the measured ones by 13% in the median and were mostly too high, most of all in the magnets Fe and FeSn, at 1.7 and 2.6 times the measured."}, "notes": ["BoltzTraP2 interpolated the bands from 980 irreducible k-points. The sums over the Fermi surface are at 300 K, without spin–orbit coupling. The plasma frequency is Drude's, unscreened. All electrons are taken to have one mean free path λ, which isn't calculated. Correlations that make electrons heavier are left out."], "values": {"plasma_frequency_eV": 3.79, "rms_fermi_velocity_1e5_m_per_s": 4.82, "resistivity_times_mean_free_path_1e-16_ohm_m2": 17.4, "lowest_plasma_frequency_eV": 3.07, "highest_plasma_frequency_eV": 4.93, "resistivity_times_mean_free_path_along_best_axis_1e-16_ohm_m2": 10.7, "resistivity_times_mean_free_path_along_worst_axis_1e-16_ohm_m2": 25.1}, "structure": {"cell": {"a": 5.088, "c": 4.859}, "sites": [["Ti", "2c", "1/3", "2/3", 0], ["Ti", "2e", 0, 0, 0.233], ["Ga", "3g", 0.5, 0, 0.5]], "relaxed_in": "r²SCAN", "starting_structure": "a guess, made by putting other elements into a known structure and scaling its cell"}, "ground_state": {"method": "r²SCAN", "program": "dft", "energy_above_hull_meV_per_atom": 31, "magnetic_order": "none"}, "notes_on_the_results": {"notes": ["The plasma frequency is 3.07 eV in the ab plane and 4.93 along c, with a root mean square of 3.79. On their own k-mesh, these sums have 0.37 states per eV and atom at the Fermi level.", "The resistivity times λ is 25.1 × 10⁻¹⁶ Ω m² in the ab plane and 10.7 along c, with a harmonic mean of 17.4."]}, "run_times": {"this_property": ["r²SCAN single point with band energies, 2 runs (7 atoms, 8×8×8 k-mesh): 11 s (bands at 72 k-points) and 12 s (bands at 168 k-points) on 4 vCPUs (AMD EPYC).", "r²SCAN single point with band energies, 5 runs (7 atoms, 8×8×8 k-mesh): from 8 s (bands at 370 k-points) to 12 s (bands at 980 k-points) on 16 vCPUs (AMD EPYC), summing to 48 s.", "BoltzTraP2, band interpolation and Boltzmann transport, 4 runs (7 atoms, 6 bands): from 8 s (72 irreducible k-points) to 20 s (980 irreducible k-points) on 4 vCPUs (AMD EPYC), summing to 47 s.", "Together these used 17 vCPU-minutes."]}}